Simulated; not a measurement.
{"formula": "Fr2RbCuF6", "space_group": "Fm-3m", "property": "magnetic ground state among collinear orders", "method": {"name": "r²SCAN", "program": "dft", "known_error": "On insulators without a U in our tests, it told rightly whether a magnet has a net moment or is an antiferromagnet in 124 of 135, missed measured ordered moments by 0.4 μB on average, and gave an order to 9 of 22 that really have none."}, "notes": ["The moments are spins alone, and a site's is that within a sphere whose radius is about 0.4 of its atom's shortest bond.", "The values with spin–orbit coupling rest on a further run, with no atom moved and the spins started along c. All the others leave it out.", "Nearly all the compounds of Fr from which the hull is built are copies of like elements' compounds, so a missing competing phase is likelier than usual."], "caution": "Some of these results are doubtful; see the notes after them.", "structure": {"cell": {"a": 9.208}, "sites": [["Fr", "8c", 0.25, 0.25, 0.25], ["Rb", "4a", 0, 0, 0], ["Cu", "4b", 0.5, 0.5, 0.5], ["F", "24e", 0.2933, 0, 0]], "relaxed_in": "r²SCAN", "starting_structure": "a guess, made by putting other elements into another crystal's structure, with its cell estimated from like compounds, by learned potentials and a fit to DFT's volumes"}, "values": {"magnetic_order": "antiferromagnetic", "kind_of_order_is_decided_in_this_method": true, "net_moment_μB_per_formula_unit": 0.0, "site_moments_μB": {"Cu": [1.22, -1.22], "F": [0.13, -0.13]}, "with_spin_orbit": {"sizes_of_spin_moments_μB": {"Cu": 1.21}}, "without_it_on_the_same_k_points": {"sizes_of_spin_moments_μB": {"Cu": 1.22}}, "list_of_orders": [{"order": "the ground state's order (spins opposed in half of the Cu–Cu pairs at 6.51 Å)", "energy_meV_per_magnetic_atom": -1.3}, {"order": "parallel spins", "energy_meV_per_magnetic_atom": 0}, {"order": "spins opposed in 2/3 of the Cu–Cu pairs at 6.51 Å", "energy_meV_per_magnetic_atom": 0.1}, {"order": "no moments", "energy_meV_per_magnetic_atom": 1215}]}, "ground_state": {"method": "r²SCAN", "program": "dft", "energy_above_hull_meV_per_atom": 0}, "notes_on_the_results": {"notes": ["By their coarse meshes of k-points, the list's energies can be several meV off.", "Spins are opposed in half of the Cu–Cu pairs at 6.51 Å and in all at 9.21 Å. The spins form alternating (111) layers, 5.3 Å apart. With its spins parallel, the net moment is 2.00 μB per formula unit, which counts the spin outside the spheres too.", "This is the lowest state found from four collinear starts. The list's distances and energies, per Cu, are from rougher runs with fewer k-points, on the structure relaxed from parallel spins. With the full k-points, and relaxed only where that promised a gain, this state lies 1.4 meV per Cu below parallel spins. Relaxing this order promised next to no gain, so its structure is the one to which the parallel start relaxed. In the list, the state at +1215 is a metal.", "Without a U, the gap in r²SCAN of a compound with moments on an open d shell can be several times too narrow."]}}